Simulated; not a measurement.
{"title": "Ordered monolayers of R–SO₃H (R = dodecyl) on bare Mo(110)", "method": "Plane-wave PAW DFT in VASP 6.6.1, at 0 K with no vibrations. rev-vdW-DF2 relaxed the structures, and r²SCAN+rVV10, optB88-vdW and BEEF-vdW are single points on those. The three vdW-DFs use VASP's recommended PAW datasets at 500 eV, and r²SCAN+rVV10 harder ones at 600 eV. The single points have real-space projectors, a dipole correction and on a metal a finer mesh of k-points than the relaxations. Smearing is Gaussian, of 0.15 eV on a metal and otherwise 0.03, and energies are extrapolated to none. At each density, rigid molecules with extended chains were packed from random starts, the learned potential PET-MAD-S with D3 relaxed and varied the best of those, and DFT relaxed the lowest few. The free molecule is the lowest of up to four conformers, with its chain extended.", "known_errors": "This kind of calculation missed our marks against measured monolayers, each of which was compared at its measured density, or else at the one with the lowest energy per molecule. For 33 layers the change of work function was off by 0.5 to 0.6 eV (69 to 87%, by the functional), mostly too negative, which is about as poor as guessing one value. Only 8 of those were measured from a clean face, and there rev-vdW-DF2 was off by 0.4 eV (56%). The tilts of 22 were off by 23° (109%), mostly too large. The thicknesses of 13 were off by 18%, and the densities of 18 by 19%, both mostly too small. The energies are unchecked. A second, harder search of 55 random layers found a packing over 0.1 eV lower for 3 of them, by up to 0.3 eV (16%). It moved their changes of work function, which depend strongly on the packing, by about 0.14 eV (12%) on average, and by up to 1.6 eV. Finer k-points moved 16 layers' energies by at most 0.02 eV (0.3% on average). The layer is a perfect crystal with at most three molecules in its cell, on a flat face. So small a cell can space the heads unevenly, which overstates a layer's crowding. A real layer has disordered chains, domains and pinholes, and may rebuild the face, as thiolates do on Cu, Ag and Au by binding adatoms. The search started from the stated form of the head, with acidic protons free to move, so another form may be lower. No barrier to forming the layer, or to its falling apart, was calculated. The energies leave out the entropy that a gas loses on binding, and any solvent, so they don't by themselves say which density forms. ", "face": {"name": "bare Mo(110)", "made": "The slab was cut from the bulk crystal, with 4 atomic layers. The lowest 2 are held at the bulk's places. It keeps the lattice constants of r²SCAN+rVV10, and was relaxed again in each layer's own cell."}, "molecule": {"formula": "C₁₂H₂₆O₃S", "smiles": "OS(=O)(=O)CCCCCCCCCCCC", "R": "dodecyl"}, "equation": "R–SO₃H → RSO₃* + ½ H₂", "notation": "* marks what is on the face, and a negative energy is downhill from the clean face and the gas. A tilt is from the face's normal, and the thickness runs from the clean face's highest atom to each molecule's highest, both other than H, and is averaged over the cell's molecules. The change of work function is that of the vacuum level over the face, against that under the slab.", "layers": [{"molecules_per_nm²": 4.77, "area_per_molecule_Å²": 21.0, "molecules_in_the_cell": 1, "k_points": "9×10", "energy_of_the_equation_per_molecule_eV": {"rev-vdW-DF2": -3.47, "r²SCAN+rVV10": -3.74, "optB88-vdW": -3.99, "BEEF-vdW": -2.88}, "energy_per_area_in_rev-vdW-DF2_eV_per_nm²": -16.5, "change_of_work_function_eV": {"rev-vdW-DF2": -3.09, "r²SCAN+rVV10": -3.18, "optB88-vdW": -3.06, "BEEF-vdW": -2.9}, "work_function_of_the_clean_slab_eV": {"rev-vdW-DF2": 4.83, "r²SCAN+rVV10": 4.76, "optB88-vdW": 4.85, "BEEF-vdW": 4.79}, "tilt_of_each_tail_degrees": [33], "thickness_Å": 15.9, "gauche_bonds_within_the_cell's_tails": 0, "each_molecule's_bonds_to_the_face_Å": ["O–Mo 2.23, O–Mo 2.25, O–Mo 2.26"], "packings_relaxed_with_the_potential": 77, "DFT's_other_packings_above_it_eV_per_molecule": [0.02, 0.23]}, {"molecules_per_nm²": 4.09, "area_per_molecule_Å²": 24.5, "molecules_in_the_cell": 2, "k_points": "5×8", "energy_of_the_equation_per_molecule_eV": {"rev-vdW-DF2": -3.43, "r²SCAN+rVV10": -3.66, "optB88-vdW": -3.93, "BEEF-vdW": -2.93}, "energy_per_area_in_rev-vdW-DF2_eV_per_nm²": -14.0, "change_of_work_function_eV": {"rev-vdW-DF2": -2.88, "r²SCAN+rVV10": -2.98, "optB88-vdW": -2.85, "BEEF-vdW": -2.71}, "work_function_of_the_clean_slab_eV": {"rev-vdW-DF2": 4.84, "r²SCAN+rVV10": 4.77, "optB88-vdW": 4.85, "BEEF-vdW": 4.8}, "tilt_of_each_tail_degrees": [39, 48], "thickness_Å": 14.3, "gauche_bonds_within_the_cell's_tails": 0, "each_molecule's_bonds_to_the_face_Å": ["O–Mo 2.22, O–Mo 2.26, O–Mo 2.28", "O–Mo 2.21, O–Mo 2.29, O–Mo 2.29"], "packings_relaxed_with_the_potential": 78, "DFT's_other_packings_above_it_eV_per_molecule": [0.07, 0.09]}, {"molecules_per_nm²": 3.58, "area_per_molecule_Å²": 28.0, "molecules_in_the_cell": 1, "k_points": "8×8", "energy_of_the_equation_per_molecule_eV": {"rev-vdW-DF2": -3.38, "r²SCAN+rVV10": -3.61, "optB88-vdW": -3.87, "BEEF-vdW": -2.85}, "energy_per_area_in_rev-vdW-DF2_eV_per_nm²": -12.1, "change_of_work_function_eV": {"rev-vdW-DF2": -2.72, "r²SCAN+rVV10": -2.84, "optB88-vdW": -2.7, "BEEF-vdW": -2.57}, "work_function_of_the_clean_slab_eV": {"rev-vdW-DF2": 4.86, "r²SCAN+rVV10": 4.76, "optB88-vdW": 4.85, "BEEF-vdW": 4.79}, "tilt_of_each_tail_degrees": [52], "thickness_Å": 12.6, "gauche_bonds_within_the_cell's_tails": 0, "each_molecule's_bonds_to_the_face_Å": ["O–Mo 2.21, O–Mo 2.24, O–Mo 2.34"], "packings_relaxed_with_the_potential": 78, "DFT's_other_packings_above_it_eV_per_molecule": [0.01, 0.05]}], "between_the_densities": {"molecules_per_nm²_with_the_lowest_energy_per_molecule": {"rev-vdW-DF2": 4.77, "r²SCAN+rVV10": 4.77, "optB88-vdW": 4.77, "BEEF-vdW": 4.09}, "one_density_is_within_0.05_eV_of_the_lowest_in_every_method": false, "energy_of_each_added_molecule_eV": {"from 3.58 to 4.09 per nm²": {"rev-vdW-DF2": -3.8, "r²SCAN+rVV10": -4.0, "optB88-vdW": -4.3, "BEEF-vdW": -3.5}, "from 4.09 to 4.77 per nm²": {"rev-vdW-DF2": -3.7, "r²SCAN+rVV10": -4.2, "optB88-vdW": -4.3, "BEEF-vdW": -2.5}}, "note": "An added molecule's energy is a small difference between two layers, which magnifies their errors several times."}, "structure_of_one_layer": {"molecules_per_nm²": 4.77, "cell_Å": [[0.908, 5.134, 0.0], [-3.63, 2.567, 0.0], [0.0, 0.0, 42.0]], "atoms_Å": ["Mo -2.72 3.85 1.00 held", "Mo -1.82 5.13 3.22 held", "Mo -1.81 1.28 5.46", "Mo -0.92 2.56 7.63", "Mo 0.00 3.85 1.00 held", "Mo 0.00 0.00 3.22 held", "Mo -2.72 3.85 5.44", "Mo -1.82 5.14 7.63", "Mo -1.82 1.28 1.00 held", "Mo -0.91 2.57 3.22 held", "Mo -0.00 3.85 5.44", "Mo 0.01 -0.01 7.60", "O -1.63 5.36 9.85", "S -0.34 6.00 10.23", "O -0.16 7.44 9.87", "O 0.82 5.19 9.82", "C -0.33 5.96 12.02", "C 0.95 6.53 12.62", "C 1.05 6.19 14.10", "C 2.32 6.71 14.78", "C 2.42 6.28 16.25", "C 3.68 6.78 16.95", "C 3.79 6.32 18.40", "C 5.05 6.82 19.11", "C 5.15 6.35 20.56", "C 6.40 6.86 21.28", "C 6.49 6.39 22.73", "C 7.72 6.93 23.46", "H -1.24 6.49 12.35", "H -0.45 4.89 12.26", "H 0.97 7.63 12.46", "H 1.82 6.14 12.06", "H 1.02 5.08 14.22", "H 0.16 6.57 14.64", "H 3.21 6.34 14.23", "H 2.35 7.81 14.71", "H 2.38 5.18 16.31", "H 1.53 6.64 16.80", "H 3.71 7.89 16.91", "H 4.58 6.44 16.38", "H 3.76 5.21 18.44", "H 2.90 6.66 18.96", "H 5.95 6.48 18.55", "H 5.08 7.92 19.08", "H 5.14 5.24 20.58", "H 4.25 6.66 21.11", "H 7.30 6.54 20.73", "H 6.40 7.97 21.26", "H 5.58 6.69 23.28", "H 6.50 5.28 22.75", "H 7.71 8.03 23.49", "H 7.78 6.56 24.49", "H 8.65 6.63 22.94"]}, "run_times": ["rev-vdW-DF2 relaxation of a molecule in VASP, with the learned potential PET-MAD-S choosing the steps, 3 runs (42 atoms): 428 to 532 s each on 32 vCPUs (AMD EPYC, Intel Xeon).", "single points of a molecule in VASP, in rev-vdW-DF2, optB88-vdW, BEEF-vdW (42 atoms): 502 s on 32 vCPUs (AMD EPYC).", "single points of a molecule in VASP, in r²SCAN+rVV10 (42 atoms): 347 s on 32 vCPUs (AMD EPYC).", "rev-vdW-DF2 relaxation of a molecule in VASP, with the learned potential PET-MAD-S choosing the steps (2 atoms): 160 s on 8 vCPUs (AMD EPYC).", "single points of a molecule in VASP, in rev-vdW-DF2, optB88-vdW, BEEF-vdW (2 atoms): 206 s on 8 vCPUs (AMD EPYC).", "single points of a molecule in VASP, in r²SCAN+rVV10 (2 atoms): 183 s on 8 vCPUs (AMD EPYC).", "search over packings with the learned potential PET-MAD-S and D3, 2 runs (53 to 57 atoms): 273 to 318 s each on 16 vCPUs (AMD EPYC, Intel Xeon).", "rev-vdW-DF2 relaxation in VASP, with the learned potential PET-MAD-S choosing the steps, 9 runs (53 to 110 atoms): 708 to 8,077 s each on 32 vCPUs (AMD EPYC, Intel Xeon).", "rev-vdW-DF2 relaxation in VASP, with the learned potential PET-MAD-S choosing the steps, 8 runs (12 to 28 atoms): 594 to 3,658 s each on 16 vCPUs (AMD EPYC, Intel Xeon).", "single points in VASP, in rev-vdW-DF2, optB88-vdW, BEEF-vdW, 5 runs (53 to 110 atoms): 1,158 to 4,617 s each on 32 vCPUs (AMD EPYC, Intel Xeon).", "single points in VASP, in r²SCAN+rVV10, 6 runs (12 to 110 atoms): 1,374 to 9,907 s each on 32 vCPUs (AMD EPYC, Intel Xeon).", "single points in VASP, in rev-vdW-DF2, with spin, 3 runs (53 to 110 atoms): 711 to 2,625 s each on 32 vCPUs (AMD EPYC, Intel Xeon).", "single points in VASP, in rev-vdW-DF2, optB88-vdW, BEEF-vdW, 5 runs (12 to 28 atoms): 2,645 to 5,576 s each on 16 vCPUs (AMD EPYC).", "search over packings with the learned potential PET-MAD-S and D3 (110 atoms): 910 s on 32 vCPUs (AMD EPYC)."]}